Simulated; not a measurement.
{"property": "nucleation of a metal on a surface: a small cluster, flat against heaped", "metal": "Zn", "atoms": 6, "substrate": "graphene", "series": ["Zn clusters on graphene, by the number of atoms", "Clusters of 6 atoms on graphene, by the metal", "Clusters of 6 Zn atoms, by the substrate"], "slab": "It's one free-standing layer. Its cell has 50 atoms.", "method": "Plane-wave PAW DFT, with a dipole correction, a 4×4 k-mesh and 0.05 eV of Gaussian smearing, from which the energies are extrapolated to none. r²SCAN+rVV10 (cutoff 450 eV) chose the structures. PBEsol (420 eV) and rev-vdW-DF2 (420 eV) relaxed those again wherever they give a value, with no wider search. Each of these has its own lattice constant. In the DFT code each final energy had a search for lower electronic states with collinear spins, which doesn't try every magnetic order. There is no spin–orbit, zero-point or thermal term, and no vibrations were calculated. The free atom is in each method's lowest state, which needn't be the real atom's.", "search": "The learned potentials PET-MAD-S v1.6.0 and PET-OMat-S v1.0.0 (with D3) and a third one relaxed 510 random, grown and altered starts, and any that split or came within 4.3 Å of its periodic image was dropped. r²SCAN+rVV10 at 450 eV on a 2×2 k-mesh shifted off Γ began to relax 21 of their low structures, and went on with 9, of which 4 had the full settings. A potential also chose some of the relaxations' steps, but every structure here ends on DFT's own forces (at most 0.06 eV/Å, or 0.08 in the other relaxed methods).", "definitions": "A cluster is heaped if an atom sits on top of others, or stands over 1.2 Å above one and clearly further from the slab, so an upright one counts. Any other is called flat, and can be tilted, puckered or even three-dimensional. Either may be a saddle. One under which a bond of the slab has parted counts apart, as reacted. Reactions, alloying and defects weren't searched for. But for their difference, the energies are of the lower of flat and heaped, and a positive binding is a gain.", "known_errors": "This method missed our own marks against measurements. In r²SCAN+rVV10, dimers' binding on metals had a median error of 47% (0.09 eV; always guessing the measured median gives 34%), too strong in 6 of 14, with the right sign in 10 of 11 changes over 0.1 eV. Lone atoms' binding, nearly all on metals, had a median error of 26% (0.53 eV; always guessing the measured median gives 15%), too strong in 21 of 26, with the right sign in 48 of 62 changes over 0.1 eV. Whether the flat cluster of six is the lower gave the observed wetting in 50 of 59 pairs, and wrongly said 'wets' in 9 and 'does not wet' in 0, while guessing that metals alone are wetted gets 50. No nitride, silica or passivated face was among these. A search of twice the effort from another seed, on 25 random pairs of this sort, ended over 0.1 eV lower for 8 of 129 structures and as much higher for 1 (by at most 1.2 eV, or 11% of that one's binding against free atoms). It found 6 forms that the first hadn't, and missed 3. With a denser mesh (and a metal one layer thicker) or a wider sheet, the binding per atom of 12 clusters of four against free atoms moved by at most 0.09 eV (2%). Heaped less flat moved by at most 0.11 eV (10% of its mean size), but for one case whose new search missed the lowest heap, by 2.0 eV.", "doubts": ["Some of these results are doubtful; see the notes after them."], "energies_eV": {"heaped less flat, for the whole cluster (positive if flat is lower)": {"r²SCAN+rVV10": -0.22, "PBEsol": -0.34, "rev-vdW-DF2": -0.17}, "binding per atom, against lone adatoms": {"r²SCAN+rVV10": 0.34, "PBEsol": 0.37, "rev-vdW-DF2": 0.14}, "binding of the last atom, against a lone adatom": {"r²SCAN+rVV10": 0.42, "PBEsol": 0.43, "rev-vdW-DF2": 0.15}, "energy per atom over the bulk metal": {"r²SCAN+rVV10": 1.2, "PBEsol": 1.16, "rev-vdW-DF2": 0.84}, "binding per atom, against free atoms": {"r²SCAN+rVV10": 0.48, "PBEsol": 0.42, "rev-vdW-DF2": 0.27}, "binding against two clusters, of 4 and 2 atoms": {"r²SCAN+rVV10": 0.65, "PBEsol": 0.63, "rev-vdW-DF2": 0.26}, "binding against two clusters, of 3 and 3 atoms": {"r²SCAN+rVV10": 1.01, "PBEsol": 1.1, "rev-vdW-DF2": 0.48}}, "agreement_on_the_sign": {"heaped less flat, for the whole cluster (positive if flat is lower)": "all 3 methods agree", "binding per atom, against lone adatoms": "all 3 methods agree"}, "structures_in_r²SCAN+rVV10": {"surface_cell_ang": [[12.27, 0.0], [6.14, 10.63]], "flat": {"shape": "planar", "raised_atoms": 0, "distances_between_neighbours_ang": [2.55, 2.55, 2.55, 2.56, 2.57, 2.57, 2.89, 2.89, 3.01], "each_atom's_nearest_in_the_slab_ang": ["C 3.28", "C 3.25", "C 3.31", "C 3.25", "C 3.28", "C 3.31"], "heights_over_the_clean_slab's_highest_atom_but_H_ang": [3.27, 3.23, 3.28, 3.24, 3.24, 3.28], "largest_move_of_a_slab_atom_but_H_ang": 0.02, "bader_charge_e": 0.09, "atoms'_Hirshfeld_moments_muB": [0.0, 0.0, 0.0, 0.0, 0.0, 0.0], "moment_of_the_cell_muB": 0.0, "work_function_eV": 4.49, "binding_within_the_cluster_lifted_off_and_frozen_eV": 1.73, "binding_of_that_frozen_cluster_to_the_slab_eV": 0.95, "distance_to_its_periodic_image_ang": 7.2, "atoms_from_its_middle_ang": ["Zn -2.42 1.70 0.01", "Zn -1.47 -0.67 -0.03", "Zn 2.65 1.21 0.02", "Zn 0.15 1.72 -0.01", "Zn 1.40 -1.02 -0.02", "Zn -0.31 -2.94 0.02"], "nearest_slab_atoms_ang": ["C -1.19 -0.59 -3.27", "C 0.04 1.54 -3.26", "C 1.26 -0.59 -3.27", "C -2.42 1.54 -3.27", "C 2.49 1.54 -3.26", "C 0.04 -2.72 -3.27", "C -1.19 -3.42 -3.27", "C -2.42 -1.30 -3.28", "C 2.49 -1.30 -3.27", "C 0.04 2.96 -3.27", "C 3.72 0.83 -3.27", "C -2.42 2.95 -3.26", "C 0.04 -1.30 -3.27", "C 1.26 0.83 -3.26", "C -1.19 0.83 -3.26", "C -3.65 0.83 -3.27", "C 1.26 -3.43 -3.27", "C 2.49 2.95 -3.26"]}, "heaped": {"shape": "three-dimensional", "raised_atoms": 1, "distances_between_neighbours_ang": [2.54, 2.55, 2.56, 2.56, 2.58, 2.59, 2.62, 2.67, 2.81], "each_atom's_nearest_in_the_slab_ang": ["C 3.34", "C 3.65", "C 3.56", "C 5.54", "C 3.29", "C 3.41"], "heights_over_the_clean_slab's_highest_atom_but_H_ang": [3.25, 3.55, 3.52, 5.49, 3.18, 3.23], "largest_move_of_a_slab_atom_but_H_ang": 0.03, "bader_charge_e": 0.08, "atoms'_Hirshfeld_moments_muB": [0.0, 0.0, 0.0, 0.0, 0.0, 0.0], "moment_of_the_cell_muB": 0.0, "work_function_eV": 4.47, "binding_within_the_cluster_lifted_off_and_frozen_eV": 2.18, "binding_of_that_frozen_cluster_to_the_slab_eV": 0.72, "distance_to_its_periodic_image_ang": 7.5, "atoms_from_its_middle_ang": ["Zn 1.85 1.67 -0.45", "Zn -1.35 0.16 -0.15", "Zn 1.24 -0.91 -0.18", "Zn -0.36 -1.23 1.79", "Zn -0.54 2.63 -0.52", "Zn -0.85 -2.32 -0.48"], "nearest_slab_atoms_ang": ["C 0.14 3.02 -3.72", "C 2.59 1.60 -3.71", "C 1.37 0.89 -3.72", "C 0.14 -2.65 -3.72", "C -1.09 -3.36 -3.71", "C -1.09 3.73 -3.70", "C 0.14 1.60 -3.72", "C 1.36 -0.53 -3.72", "C -2.32 -2.65 -3.71", "C 0.14 -1.23 -3.73", "C 2.59 3.02 -3.71", "C -1.09 0.89 -3.72", "C -1.09 -0.53 -3.73", "C -2.32 3.02 -3.70", "C -2.32 -1.23 -3.72", "C 2.59 -1.23 -3.70", "C -2.32 1.60 -3.70"]}}, "lone_adatom": {"binding_against_the_free_atom_eV": {"r²SCAN+rVV10": 0.15, "PBEsol": 0.05, "rev-vdW-DF2": 0.13}, "in_r²SCAN+rVV10": {"each_atom's_nearest_in_the_slab_ang": ["C 3.57"], "heights_over_the_clean_slab's_highest_atom_but_H_ang": [3.26], "largest_move_of_a_slab_atom_but_H_ang": 0.01, "bader_charge_e": 0.02, "atoms'_Hirshfeld_moments_muB": [0.0], "moment_of_the_cell_muB": 0.0, "work_function_eV": 4.38}}, "free_atom's_unpaired_electrons": {"r²SCAN+rVV10": 0.0, "PBEsol": 0.0, "rev-vdW-DF2": 0.0}, "bulk_metal_cohesive_energy_eV": {"r²SCAN+rVV10": 1.69, "PBEsol": 1.58, "rev-vdW-DF2": 1.1}, "clean_slab_in_r²SCAN+rVV10": {"work_function_eV": 4.27}, "other_runs": "Those of the lone adatom, the clean slab and the other references are in this pair's record of two atoms, and each smaller cluster's in its own.", "notes_on_the_results": {"doubts": ["With 5 and 6 Zn a learned potential gave a lower structure that came too near its periodic image, such as an endless chain, so a larger cell may hold a lower and longer shape."]}, "run_times": ["relaxations with a learned potential, and not DFT, 5 runs (56 atoms): 1 to 17 s each on one shared H100.", "search for a cluster's structures on the learned potential PET-MAD-S v1.6.0 (56 atoms): 226 s on 8 vCPUs (Intel Xeon).", "search for a cluster's structures on the learned potential PET-OMat-S v1.0.0 (56 atoms): 192 s on 8 vCPUs (Intel Xeon).", "r²SCAN+rVV10 points of a first look at a cluster, in the DFT code, 7 runs (56 atoms): 10 to 17 s each on one H100.", "r²SCAN+rVV10 points of a first look at a cluster (first steps chosen on PET-MAD-S v1.6.0, corrected to them), in the DFT code, 7 runs (56 atoms): 16 to 25 s each on one H100.", "r²SCAN+rVV10 points of a first look at a cluster (first steps chosen on PET-OMat-S v1.0.0, corrected to them), in the DFT code, 7 runs (56 atoms): 15 to 28 s each on one H100.", "r²SCAN+rVV10 points that relax a cluster, in the DFT code, 5 runs (56 atoms): 9 to 25 s each on one H100.", "r²SCAN+rVV10 points that relax a cluster (first steps chosen on PET-OMat-S v1.0.0, corrected to them), in the DFT code, 4 runs (56 atoms): 17 to 35 s each on one H100.", "r²SCAN+rVV10 points that relax a cluster, with the search for lower states, in the DFT code, 3 runs (56 atoms): 16 to 23 s each on one H100.", "r²SCAN+rVV10 points that relax a cluster, with the search for lower states (first steps chosen on PET-OMat-S v1.0.0, corrected to them), in the DFT code (56 atoms): 36 s on one H100.", "PBEsol points that relax a cluster, with the search for lower states, in the DFT code (56 atoms): 13 s on one H100.", "rev-vdW-DF2 points that relax a cluster, with the search for lower states, in the DFT code (56 atoms): 18 s on one H100.", "r²SCAN+rVV10 single points of a cluster lifted off its slab, with the search for lower states, in the DFT code, 2 runs (6 atoms): 10 to 16 s each on one H100.", "PBEsol points that relax a cluster, with the search for lower states (first steps chosen on PET-OMat-S v1.0.0, corrected to them), in the DFT code (56 atoms): 34 s on one H100.", "rev-vdW-DF2 points that relax a cluster, with the search for lower states (first steps chosen on PET-OMat-S v1.0.0, corrected to them), in the DFT code (56 atoms): 27 s on one H100."]}